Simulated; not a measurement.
{"formula": "Sr2AuO2F", "space_group": "R-3m", "property": "Bader charges", "method": {"name": "r²SCAN, with Bader's analysis of the density", "program": "our DFT code", "known_error": "In our tests on over 100 crystals, our DFT code's and VASP's mean charges of an element differed by 0.01 e in the median, and by about 0.3 e at most, in perchlorates, where our DFT code's match a calculation with all the electrons."}, "notes": ["A Bader charge is not an oxidation state: in a salt it's usually smaller, and in an alloy it also counts how the atoms share the space.", "Our own script averages the atoms' charges, and gives any maximum of the density on a bond between two like atoms of a non-metal or metalloid to those atoms.", "The values leave out spin–orbit coupling.", "The remaining notes are on the crystal's structure and ground state.", "In our tests on compounds of Rh, Ir, Pd, Pt or Au with oxygen or a halogen, the gap in r²SCAN was typically 30 to 50% narrower than HSE06's, which may itself be too wide.", "With spin–orbit coupling a gap in r²SCAN is usually too narrow, so it needn't be nearer the real one than the gap without."], "values": {"mean_charges_e": {"Sr": 1.62, "Au": 0.21, "O": -1.28, "F": -0.88}, "mean_basin_volumes_Å3": {"Sr": 17.9, "Au": 31.1, "O": 15.6, "F": 16.3}}, "structure": {"cell": {"a": 3.995, "c": 24.857}, "sites": [["Sr", "6c", 0, 0, 0.2292], ["Au", "3a", 0, 0, 0], ["O", "6c", 0, 0, 0.0807], ["F", "3b", 0, 0, 0.5]], "relaxed_in": "r²SCAN", "starting_structure": "a guess, made by putting other elements into a structure that a learned potential had relaxed, and scaling its cell"}, "ground_state": {"method": "r²SCAN", "program": "our DFT code", "energy_above_hull_meV_per_atom": 84, "magnetic_order": "none"}, "run_times": {"this_property": ["Our DFT code, r²SCAN single point with Bader charges (6 atoms, 392 k-points): 12 s on 4 vCPUs (AMD EPYC)."]}}